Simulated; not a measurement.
{"property": "ideal tensile strength", "host": "Al3Sc", "host_structure": "L1₂", "load": "tension along [2 2 1]", "series": ["Ideal strengths of L1₂ Al3Sc", "The ideal strength of L1₂ crystals in tension along [2 2 1]"], "definition": "The crystal is stretched along [2 2 1], which is z, with its atoms and the other five stresses relaxed. The x axis is along [1 -1 0]. The ideal strength is the first peak of the true stress against the engineering strain, along a path that keeps the cell's periodicity and the symmetry that the load leaves. It is an upper bound for a crystal with no defects, and real ones usually fail far below it.", "method": "r²SCAN, PBEsol and RPBE each relaxed the crystal and followed its own path, in VASP 6.6.1 (a patched build), in a cell of 4 atoms with 2,662 k-points and Methfessel–Paxton smearing of 0.2 eV. All values are from plane waves to 600 eV and the PAW datasets Al and Sc_sv_GW. Stresses were corrected for the basis's Pulay stress. An optimiser of ours relaxed whatever the load's symmetry leaves free, until what was left should change the stress by about 1% or 0.02 GPa, though a point, even the peak, can be some 6% high where the crystal is about to give way. The highest point was then nudged, within that symmetry, and relaxed again more tightly. A fall of under 2% or 0.12 GPa isn't counted as a peak. The peak is the highest calculated point, so its strain can be off by half a step, and its stress can be about 2% low. The runs had no spin, and at the highest stress a start from parallel moments found no lower state. r²SCAN's path was tested near its highest stress, and further back if it was unstable there. The test took the phonons by finite displacements (Phonopy), at the 8 wavevectors of a supercell of 32 atoms with 128 k-points, and long waves in every direction from the elastic constants under that stress. It misses instabilities at other wavevectors, and any that has healed by that strain. Wavevectors are in the conventional cell's reciprocal vectors. There is no spin–orbit coupling, zero-point motion or temperature.", "known_errors": "On the cases calculated so far, the main method missed its check against published measurements, most of them taken from abstracts or at second hand: the limit in tension should be at least the strength of the best whiskers, nanowires and sheets, and was 2.4 times that at the median of 31 axes. But it was over 10% below in 5, mostly fcc metals along [1 1 0], whose measurements are themselves doubtful. Over all, the order was right in 84% of the pairs whose measurements differ by over 30%. In a sample of cases, a finer k-mesh with less smearing moved most peaks by under 1%, but several metals' by up to 7%. Where a curve pauses, the mesh can also decide whether that pause counts as the first peak, and so change the value severalfold. Single points in a second code, our DFT code, on the same structures gave most peak stresses within 2%, and all over 1 GPa within 6%. A metal's first slope is less certain than its peak. ", "peak_stress_GPa": {"r2SCAN": 12.6, "PBEsol": 11.8, "RPBE": 10.3}, "agreement": "The methods span 2.3 GPa, or 20% of their mean size.", "strain_at_the_peak_percent": {"r2SCAN": 17.5, "PBEsol": 17.5, "RPBE": 17.5}, "how_the_path_ends": {"r2SCAN, PBEsol and RPBE": "The stress passes through a smooth peak."}, "earlier_instability": "In r²SCAN no tested phonon or long wave is clearly unstable at a strain of 15.0%, where the stress is 97% of its highest.", "peak_stress_over_modulus_under_this_load_r2SCAN": 0.064, "unstrained_crystal": {"space_group": "Pm-3m (221)", "conventional_cell_to_which_the_indices_refer": {"r2SCAN": {"a_ang": 4.083}, "PBEsol": {"a_ang": 4.073}, "RPBE": {"a_ang": 4.136}}, "modulus_under_this_load_from_the_elastic_constants_r2SCAN_GPa": 199, "the_same_from_a_parabola_through_the_path's_first_three_points_r2SCAN_GPa": 200, "structure_r2SCAN": {"cell_ang": [[2.887, 0.962, 2.722], [-2.887, 0.962, 2.722], [0.0, -3.849, 1.361]], "atoms_ang": ["Al -1.443 -1.443 2.041", "Al 1.443 -1.443 2.041", "Al 0.000 0.962 2.722", "Sc 0.000 0.000 0.000"]}}, "path_r2SCAN": {"columns": ["strain_percent", "stress_GPa", "energy_meV_per_atom", "volume_change_percent", "strain_along_x_percent", "strain_along_y_percent", "the_Al–Sc_bond_that_stretches_most_ang"], "rows": ["0.0 | 0.0 | 0.0 | 0.0 | 0.0 | 0.0 | 2.887", "1.0 | 1.91 | 1.0 | 0.7 | -0.1 | -0.1 | 2.912", "2.5 | 4.46 | 6.1 | 1.8 | -0.3 | -0.4 | 2.951", "5.0 | 7.83 | 22.5 | 3.5 | -0.8 | -0.7 | 3.016", "7.5 | 10.1 | 46.1 | 5.1 | -1.1 | -1.1 | 3.087", "10.0 | 10.9 | 73.4 | 6.4 | -1.5 | -1.9 | 3.168", "12.5 | 11.6 | 102.1 | 7.7 | -1.7 | -2.5 | 3.248", "15.0 | 12.3 | 132.6 | 9.1 | -2.0 | -3.3 | 3.33", "17.5 | 12.6 | 163.9 | 10.2 | -2.3 | -3.9 | 3.409", "20.0 | 12.5 | 195.2 | 11.1 | -2.5 | -5.0 | 3.494", "22.5 | 3.96 | 210.3 | 6.0 | -0.6 | -12.9 | 3.64"]}, "tests_of_stability_r2SCAN": {"columns": ["strain_percent", "lowest_phonon", "stiffness_of_the_softest_long_wave_GPa"], "rows": ["15.0 | 0.84 THz at q = (0.5, 0.5, 0.5) | 7.0"]}, "path_PBEsol_strain_percent_and_stress_GPa": "0.0 -0.02; 1.0 1.79; 2.5 4.19; 5.0 7.37; 7.5 9.51; 10.0 10.4; 12.5 10.9; 15.0 11.5; 17.5 11.8; 18.1 11.7; 18.8 11.6; 19.4 11.6; 20.0 7.53", "path_RPBE_strain_percent_and_stress_GPa": "0.0 0.0; 1.0 1.59; 2.5 3.69; 5.0 6.42; 7.5 8.13; 10.0 8.72; 12.5 9.42; 15.0 9.98; 17.5 10.3; 20.0 10.2; 22.5 3.22", "at_the_highest_stress_r2SCAN": {"space_group": "C2/m (12)", "stresses_xx_yy_zz_yz_xz_xy_GPa_tension_positive": [0.0, 0.0, 12.6, 0.0, 0.0, 0.0], "bonds_in_the_cell_with_their_lengths_unstrained_and_here_ang": ["2 Al–Al: 2.89 to 3.41", "2 Al–Sc: 2.89 to 3.41", "4 Al–Al: 2.89 to 3.01", "4 Al–Sc: 2.89 to 3.01", "4 Al–Sc: 2.89 to 2.89", "4 Al–Al: 2.89 to 2.89", "2 Al–Al: 2.89 to 2.82", "2 Al–Sc: 2.89 to 2.82"], "structure": {"cell_ang": [[2.82, 0.924, 3.282], [-2.82, 0.924, 3.282], [0.0, -3.698, 1.265]], "atoms_ang": ["Al -1.410 -1.387 2.273", "Al 1.410 -1.387 2.273", "Al 0.000 0.924 3.282", "Sc 0.000 0.000 0.000"]}}, "run_times": ["r²SCAN relaxation of the crystal, in VASP (4 atoms): 341 s on 16 vCPUs (AMD EPYC).", "r²SCAN relaxations along the path, in VASP, 3 runs (4 atoms): 334 to 1,854 s each on 16 vCPUs (AMD EPYC).", "r²SCAN single point at the peak, and a trial of moments, in VASP (4 atoms): 498 s on 16 vCPUs (Intel Xeon).", "r²SCAN phonons and stiffness of the unstrained crystal, in VASP (32 atoms): 1,133 s on 32 vCPUs (AMD EPYC).", "r²SCAN phonons and stiffness of the strained crystal, in VASP (32 atoms): 3,773 s on 32 vCPUs (Intel Xeon).", "PBEsol relaxation of the crystal, in VASP (4 atoms): 27 s on 16 vCPUs (AMD EPYC).", "PBEsol relaxations along the path, in VASP (4 atoms): 1,052 s on 16 vCPUs (AMD EPYC).", "RPBE relaxation of the crystal, in VASP (4 atoms): 42 s on 16 vCPUs (Intel Xeon).", "RPBE relaxations along the path, in VASP (4 atoms): 1,331 s on 16 vCPUs (AMD EPYC)."]}